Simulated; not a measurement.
{"material": "R-3 Ba₂BiSbO₆(01-12) on Fm-3m PbS(100)", "family": "junctions of semiconductors and insulators", "design": {"substrate": "PbS", "film": "Ba2BiSbO6", "fit": 1}, "method": "One abrupt interface between two stoichiometric slabs in vacuum, at 0 K, with the film strained to the substrate. Indices are on the axes of each space group's standard setting. Each crystal was relaxed beforehand in r²SCAN+rVV10 in VASP. The learned potential PET-MAD ranked its faces and endings, and with D3 chose the arrangement, and but for magnetic metals and some other magnets set the film's thinning and inner displacements and each slab's far face, which DFT holds as they are. r²SCAN+rVV10 in our DFT code (PAW, 480 eV, dipole correction) relaxed up to 6 Å on each side of the interface, and the same atoms of each slab alone, for up to three pairs of endings. The values are those of the pair with the highest work of separation less the cost of its two cuts, which is the potential's. A further search with PET-MAD and D3 then tried Ba₂BiSbO₆(01-12) with further neutral cuts. Its best pair of endings was relaxed in the same way, with its next if that was within 0.5 J/m², unless the potential put them over 1.5 J/m² behind the first search's best. They're ranked against single points of the first search's leading pair on that build, whose relaxed bare substrate they use where they share it. In that ranking the cuts' costs are from the bare slabs' DFT energies. Any lead of under 0.4 J/m² then counts as a tie, as does one against a further pair that rests on the cost of a slab whose two faces are unlike. Band edges are those of the unstrained bulk crystals in HSE06, plus any spin–orbit shift, lined up by the atoms' potentials in each slab's middle, and followed to the interface along any field there. The spin–orbit shifts of PbS and Ba₂BiSbO₆ are HSE06's own, on that build. They're how far the whole zone's edges move, against the mean potential, when the coupling is turned on.", "check_against_measurements": {"summary": "The valence offsets were compared with published measurements on 103 pairs, whatever face was measured, and the conduction offsets on 40, many of them derived from measured gaps. They were 0.91 and 0.93 eV off (root mean square). Half of the valence offsets were within 0.38 eV, but 19 missed by over 1 eV, and the worst by 3.9 eV. Sorted afterwards, those with a face that is said to be made neutral by a partly filled plane, or with a warning of a field, did no better than predicting no change, and those with a gap of over 6 eV were about 1.2 eV off. The work and the dipole are unchecked. About a fifth of the library was added after this comparison: most of its magnets, ordered alloys and semimetals, every crystal of over 24 atoms, and those with Pr, Nd or a noble gas.", "properties": {"valence offset": {"bar": "missed, with a mean error in a change of 0.92 eV, against a bar of 0.35 and 1.76 for predicting no change", "least_change_taken_as_resolved": "0.95 eV"}, "conduction offset": {"bar": "missed, with a mean error in a change of 0.70 eV, against a bar of 0.35 and 1.42 for predicting no change", "least_change_taken_as_resolved": "0.95 eV"}}}, "known_limit": "Our DFT code often warns that a k-mesh, which is shifted off Γ, lacks the crystal's symmetry. For 107 bulk crystals with that warning, the HSE06 gaps were within 0.1 eV of VASP's. Its effect on the slabs is untested.", "warnings": ["Nothing tests how far the two crystals would react in time, or whether this interface could be grown. Other faces, endings or oxygen contents can give very different values."], "caution": "Some of these results are doubtful; see the notes after them.", "substrate": {"formula": "PbS", "space_group": "Fm-3m", "lattice_lengths_A": [5.944, 5.944, 5.944], "face": "(100)", "cells_in_the_ending": 1, "outer_planes_before_relaxing": "PbS, PbS at 3.0 Å", "on_the_relaxed_bare_face": "each element's outermost atom lies at a depth of 0.0 Å for Pb and 0.0 Å for S", "hse06_gap_eV": 0.3, "r2scan_rvv10_gap_without_spin_orbit_coupling_eV": 0.59, "spin_orbit_coupling_included": true, "bare_ionisation_energy_eV": 4.42, "bare_electron_affinity_eV": 4.11}, "film": {"formula": "Ba2BiSbO6", "space_group": "R-3", "lattice_lengths_A": [6.066, 6.066, 14.669], "face": "(01-12)", "cells_in_the_ending": 1, "outer_planes_before_relaxing": "BiSbO₂, O₂ at 0.4 Å, Ba₂O at 2.3 Å, O at 2.5 Å", "on_the_relaxed_bare_face": "each element's outermost atom lies at a depth of 0.0 Å for Bi, 0.2 Å for O, 0.3 Å for Sb and 2.2 Å for Ba", "note": "The lattice lengths are the unstrained crystal's, and the bare levels the strained film's.", "hse06_gap_eV": 2.59, "r2scan_rvv10_gap_without_spin_orbit_coupling_eV": 2.34, "spin_orbit_coupling_included": true, "bare_ionisation_energy_eV": 5.2, "bare_electron_affinity_eV": 2.6}, "fit": "1 cell of Ba₂BiSbO₆(01-12) on 2 of PbS(100), with [2-1-10] along [001], in 35.3 Å² and 82 atoms; the film is strained by −1.2% and −2.0% in the plane and +1.5% along its normal", "values": {"valence_offset_eV": -1.17, "conduction_offset_eV": 1.12, "work_of_separation_J_per_m2": 1.01, "shortest_distance_across_A": 2.57, "interface_dipole_eV": -0.39, "alignment": "straddling (type I), with the lower conduction edge in PbS and the higher valence edge in PbS"}, "standard_errors": {"work_of_separation_J_per_m2": 0.06, "valence_offset_eV": 0.16, "conduction_offset_eV": 0.16, "interface_dipole_eV": 0.95, "shortest_distance_across_A": 0.07}, "definitions": {"valence_offset_eV": "The film's valence edge less the substrate's.", "conduction_offset_eV": "The film's conduction edge less the substrate's.", "work_of_separation_J_per_m2": "The energy to part the interface into two relaxed slabs, with the film still strained.", "shortest_distance_across_A": "The shortest distance between an atom of the substrate and one of the film.", "interface_dipole_eV": "How far joining raises the film's levels against the substrate's, from where a common vacuum level puts them.", "standard_errors": "Rough allowances for tied endings, a field in a slab, charge in r²SCAN's bands or a semimetal's gap on the k-mesh. They aren't statistical, and leave out the method's own error."}, "search": ["the learned potential PET-MAD, with D3's dispersion, relaxed 32 placings of 2 pairs of endings in its first search and 32 more in its further one, and has a work of separation of 1.00 J/m² for the reported placing", "PbS ends, before relaxing and in one cell of its face, in PbS, PbS at 3.0 Å", "Ba₂BiSbO₆ ends, before relaxing and in one cell of its face, in BiSbO₂, O₂ at 0.4 Å, Ba₂O at 2.3 Å, O at 2.5 Å"], "other_endings": ["in the same DFT with Ba₂BiSbO₆ ending in Ba₂O, O at 0.3 Å, BiSbO₂ at 2.2 Å, O₂ at 2.5 Å, which ranks 0.12 J/m² behind: valence offset −0.85 eV, conduction offset +1.44 eV, dipole −2.30 eV and work of separation 0.89 J/m², with a bare ionisation energy of 2.96 eV for Ba₂BiSbO₆ and O–Pb nearest across (its joined cell's furthest atom, of Pb, moved 0.24 Å; less sure, for a field in a slab)", "in the same functional, on the earlier build, with Ba₂BiSbO₆ ending in BaO, BiSbO₂ at 2.0 Å, O₂ at 2.3 Å (the cut goes through a plane of Ba₂O₂, and leaves it partly filled, with BaO), which ranks 0.59 J/m² behind: valence offset −1.15 eV, conduction offset +1.14 eV, dipole −1.84 eV and work of separation 0.66 J/m², with a bare ionisation energy of 3.72 eV for Ba₂BiSbO₆ and O–Pb nearest across (its joined cell's furthest atom, of Ba, moved 0.52 Å)", "in the same functional, on the earlier build, with Ba₂BiSbO₆ ending in BaO, BiSbO₂ at 2.0 Å, O₂ at 2.3 Å (the cut goes through a plane of Ba₂O₂, and leaves it partly filled, with BaO), in a second arrangement of those planes, which ranks 0.59 J/m² behind: valence offset −1.14 eV, conduction offset +1.16 eV, dipole −1.85 eV and work of separation 0.65 J/m², with a bare ionisation energy of 3.69 eV for Ba₂BiSbO₆ and O–Pb nearest across (its joined cell's furthest atom, of Ba, moved 0.52 Å)"], "bonding": "shortest distance across 2.57 Å (Sb–S, the film's atom first); contacts within 1.17 times their covalent radii and 0.7 Å of both atoms' shortest: Sb–S 2.8 per nm² at 2.57 Å, Bi–S 2.8 per nm² at 2.72 Å", "structure": {"cell_A": [[4.203, 4.203, 0.0], [-4.203, 4.203, 0.0], [0.0, 0.0, 56.0]], "symbols": "Pb S Pb S Pb S Pb S Pb S Pb S Pb S Pb S Pb S Pb S Pb S Pb S Pb S Pb S Pb S Pb S O Ba Ba O O O Bi Sb O O O Ba Ba O O O Bi Sb O O O Ba Ba O O O Bi Sb O O O Ba Ba O O O Bi Sb O O O Ba Ba O O O Bi Sb O O", "substrate_atoms": 32, "positions_from_the_learned_potential_A": [[-2.1, 6.31, 6.54], [0.01, 0.01, 6.58], [-4.2, 4.2, 9.36], [-2.1, 6.3, 9.31], [2.1, 2.1, 12.47], [0.0, 0.0, 12.47], [0.0, 0.0, 15.44], [2.1, 2.1, 15.44], [2.1, 2.1, 18.41], [0.0, 0.0, 18.41], [0.0, 0.0, 21.38], [-2.1, 6.3, 21.38], [2.09, 2.1, 24.3], [4.2, 4.21, 24.35], [4.16, 4.19, 27.63], [-2.07, 6.27, 27.11], [-2.1, 2.1, 6.54], [0.01, 4.21, 6.58], [0.0, 4.2, 9.36], [-2.1, 2.1, 9.31], [-2.1, 2.1, 12.47], [0.0, 4.2, 12.47], [-0.0, 4.2, 15.44], [-2.1, 2.1, 15.44], [2.1, 6.3, 18.41], [-0.0, 4.2, 18.41], [-0.0, 4.2, 21.38], [-2.1, 2.1, 21.38], [2.1, 6.3, 24.32], [0.01, 4.21, 24.36], [-0.0, 4.26, 27.61], [2.1, 6.29, 27.26], [2.11, 2.32, 49.46], [-0.2, 4.47, 49.3], [3.93, 4.37, 49.3], [1.84, 6.3, 49.27], [-0.34, 2.72, 47.4], [-2.74, 4.18, 47.38], [1.91, 2.25, 47.27], [1.93, 6.45, 47.27], [2.42, 4.52, 47.16], [0.0, 5.98, 47.14], [-2.16, 2.36, 45.25], [4.07, 4.31, 45.0], [-0.17, 4.33, 44.99], [1.82, 2.03, 44.79], [-0.28, 6.69, 43.0], [1.66, 4.13, 42.97], [1.97, 6.39, 42.83], [1.97, 2.18, 42.83], [-1.91, 4.44, 42.7], [0.02, 1.88, 42.66], [2.13, 2.32, 40.83], [-0.11, 4.26, 40.67], [4.08, 4.27, 40.66], [1.85, 6.21, 40.5], [-0.25, 2.45, 38.67], [-2.51, 4.1, 38.63], [2.01, 2.15, 38.5], [2.01, 6.35, 38.5], [2.33, 4.4, 38.37], [0.06, 6.05, 38.33], [-2.04, 2.29, 36.5], [4.13, 4.23, 36.34], [-0.08, 4.24, 36.33], [1.89, 1.97, 36.17], [-0.21, 6.61, 34.34], [1.73, 4.06, 34.3], [2.05, 6.32, 34.2], [2.04, 2.11, 34.18], [-1.83, 4.36, 34.06], [0.09, 1.78, 34.03], [2.17, 2.22, 32.17], [-0.02, 4.19, 32.03], [4.17, 4.18, 32.03], [1.99, 6.21, 31.81], [-0.21, 2.57, 29.86], [-2.65, 3.99, 29.82], [2.06, 2.08, 29.83], [2.07, 6.27, 29.83], [2.61, 4.34, 29.74], [0.15, 5.73, 29.72]], "relaxed_positions_A": [[-2.1, 6.31, 6.54], [0.01, 0.01, 6.58], [-4.2, 4.2, 9.36], [-2.1, 6.3, 9.31], [2.1, 2.1, 12.47], [0.0, 0.0, 12.47], [0.0, 0.0, 15.44], [2.1, 2.1, 15.44], [2.1, 2.1, 18.41], [0.0, 0.0, 18.41], [0.0, 0.0, 21.38], [-2.1, 6.3, 21.38], [2.09, 2.1, 24.3], [4.2, 4.2, 24.42], [4.15, 4.19, 27.57], [-2.07, 6.28, 27.1], [-2.1, 2.1, 6.54], [0.01, 4.21, 6.58], [0.0, 4.2, 9.36], [-2.1, 2.1, 9.31], [-2.1, 2.1, 12.47], [0.0, 4.2, 12.47], [0.0, 4.2, 15.44], [-2.1, 2.1, 15.44], [2.1, 6.3, 18.41], [0.0, 4.2, 18.41], [0.0, 4.2, 21.38], [-2.1, 2.1, 21.38], [2.1, 6.31, 24.31], [0.01, 4.22, 24.41], [0.01, 4.28, 27.55], [2.12, 6.3, 27.27], [2.12, 2.32, 49.46], [-0.2, 4.47, 49.29], [3.93, 4.36, 49.29], [1.84, 6.29, 49.26], [-0.34, 2.72, 47.39], [-2.74, 4.17, 47.37], [1.92, 2.25, 47.27], [1.94, 6.44, 47.26], [2.43, 4.51, 47.15], [0.01, 5.97, 47.14], [-2.15, 2.35, 45.25], [4.08, 4.31, 44.99], [-0.17, 4.32, 44.99], [1.83, 2.03, 44.79], [-0.28, 6.68, 42.99], [1.66, 4.13, 42.96], [1.98, 6.38, 42.82], [1.97, 2.18, 42.82], [-1.91, 4.43, 42.69], [0.02, 1.88, 42.65], [2.13, 2.32, 40.82], [-0.1, 4.26, 40.66], [4.09, 4.26, 40.65], [1.85, 6.21, 40.49], [-0.24, 2.44, 38.66], [-2.51, 4.09, 38.62], [2.01, 2.14, 38.49], [2.01, 6.34, 38.49], [2.33, 4.39, 38.36], [0.06, 6.04, 38.32], [-2.03, 2.28, 36.49], [4.14, 4.22, 36.33], [-0.08, 4.23, 36.32], [1.89, 1.97, 36.16], [-0.21, 6.61, 34.33], [1.73, 4.05, 34.29], [2.05, 6.31, 34.18], [2.04, 2.1, 34.17], [-1.83, 4.36, 34.06], [0.1, 1.78, 34.03], [2.17, 2.22, 32.17], [-0.03, 4.19, 32.01], [4.17, 4.18, 32.0], [1.98, 6.19, 31.83], [-0.19, 2.5, 29.91], [-2.58, 3.99, 29.87], [2.07, 2.08, 29.82], [2.08, 6.26, 29.84], [2.57, 4.33, 29.76], [0.15, 5.77, 29.74]], "largest_force_eV_per_A": 0.035}, "notes_on_the_results": {"warnings": ["Spin–orbit coupling may close or invert PbS's gap, so its edges may be out by a few tenths of an eV.", "The slab of Ba₂BiSbO₆ carries a field, by which its levels are put 0.15 eV lower at the interface than in its middle. The values are less sure for that.", "Another arrangement ties with the reported one, so its values could have come first.", "The comparison with measurements was made on an earlier build than this pair's runs, and wasn't repeated on theirs.", "The comparison with measurements had no search of the whole zone, and took every spin–orbit shift from r²SCAN, so it doesn't test how the edges of PbS and Ba₂BiSbO₆ are found here."]}, "run_times": ["structure search with the learned potential PET-MAD and D3 (82 atoms): 244 s on 16 vCPUs (AMD EPYC).", "r²SCAN+rVV10 potentials and edges of a bulk crystal in our DFT code, 2 runs (2 to 10 atoms): 5 s each on 16 vCPUs (AMD EPYC).", "HSE06 band edges of a bulk crystal in our DFT code, 2 runs (2 to 10 atoms): 8 to 11 s each on 16 vCPUs (AMD EPYC, Intel Xeon).", "r²SCAN+rVV10 relaxation of a slab in our DFT code, 5 runs (32 to 82 atoms): 35 to 320 s each on 16 vCPUs (AMD EPYC).", "r²SCAN+rVV10 single point of a slab in our DFT code, 5 runs (32 to 82 atoms): 22 to 95 s each on 16 vCPUs (AMD EPYC).", "structure search with the learned potential PET-MAD and D3 (82 atoms): 212 s on 16 vCPUs (AMD EPYC).", "r²SCAN+rVV10 single point of a slab in our DFT code, 3 runs (82 atoms): 79 to 105 s each on 16 vCPUs (AMD EPYC).", "r²SCAN+rVV10 single point of a slab in our DFT code, 4 runs (32 to 50 atoms): 54 to 162 s each on 8 vCPUs (AMD EPYC, Intel Xeon).", "potentials and band edges of a bulk crystal in our DFT code, in r²SCAN+rVV10, 2 runs (2 to 10 atoms): 7 to 11 s each on 16 vCPUs (Intel Xeon).", "r²SCAN+rVV10 relaxation of a slab in our DFT code, 4 runs (50 to 82 atoms): 59 to 264 s each on 16 vCPUs (AMD EPYC, Intel Xeon).", "energies of bare slabs, with their faces cut and relaxed, in the learned potential PET-MAD with D3, 2 runs (50 atoms): 54 s each on 4 vCPUs (AMD EPYC).", "HSE06 band edges of PbS, at listed points and over the zone, in our DFT code (2 atoms): 9 s on 16 vCPUs (AMD EPYC).", "HSE06 band edges of PbS over the zone, without and with spin–orbit coupling, each started from r²SCAN, in our DFT code (2 atoms): 54 s on 16 vCPUs (Intel Xeon).", "HSE06 band edges of Ba₂BiSbO₆, at listed points and over the zone, in our DFT code (10 atoms): 13 s on 16 vCPUs (AMD EPYC).", "HSE06 band edges of Ba₂BiSbO₆ over the zone, without and with spin–orbit coupling, each started from r²SCAN, in our DFT code (10 atoms): 150 s on 16 vCPUs (Intel Xeon)."]}